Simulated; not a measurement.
{"material": "amorphous Si₁₈Se₆₁.₅Te₂₀.₅", "family": "chalcogenide glasses", "design": {"Ge": 0, "As": 0, "Sb": 0, "Si": 18, "Ga": 0, "chalcogens": {"Se": 75, "Te": 25}}, "nominal_atomic_percent": {"Si": 18, "Se": 61.5, "Te": 20.5}, "method": "One small cell of this glass, which a learned potential quenched from the melt. r²SCAN-D3 in the DFT code relaxed the atoms without spin, in a cell whose volume the potential had set, and HSE06 was run on the result. A gap lies between a cell's highest filled and lowest empty levels at Γ. The gap without tail states leaves about four orbitals per hundred atoms out of each band. The formation energy is from the elements' crystals, with no correction. The quench is many orders of magnitude faster than any real melt's, and the glass has no hydrogen or pores, so a deposited film may be denser or lighter. This composition may crystallise or unmix when it is really melted. In tests r²SCAN-D3 lowered the potential's resting cells by 20 to 75 meV/atom, so the potential's structures are approximate.", "check_against_measurements": "None of these values has been checked against measurements.", "atoms_in_the_cell": {"Se": 48, "Si": 14, "Te": 16}, "shows_crystalline_order": false, "formation_energy_ev_per_atom": -0.157, "r2scan_gap_ev": 0.883, "r2scan_gap_without_tail_states_ev": 1.511, "hse06_gap_ev": 1.294, "hse06_gap_without_tail_states_ev": 2.007, "relaxation": {"converged": true, "steps": 39, "energy_change_ev": -3.633, "largest_force_left_ev_per_angstrom": 0.045}, "structure_from_the_learned_potential": {"cubic_cell_side_angstrom": 13.752, "positions_angstrom": {"Se": [[0.387, 13.347, 11.39], [7.823, 8.209, 1.777], [11.241, 3.394, 7.665], [6.152, 3.173, 11.805], [3.704, 0.627, 1.776], [6.461, 3.844, 5.931], [4.259, 10.753, 0.507], [5.856, 0.462, 0.811], [13.681, 10.678, 3.976], [5.774, 12.095, 10.6], [1.78, 8.419, 8.242], [10.021, 4.72, 6.158], [12.834, 8.292, 11.395], [9.867, 3.098, 10.895], [4.506, 6.72, 11.899], [5.943, 7.522, 4.859], [4.108, 1.513, 3.94], [2.19, 8.433, 2.603], [1.895, 4.285, 8.28], [3.515, 1.229, 10.018], [5.93, 0.367, 7.448], [8.26, 11.491, 7.855], [12.052, 8.242, 1.389], [5.159, 5.687, 1.803], [1.27, 4.099, 5.975], [7.75, 11.281, 13.549], [10.906, 1.16, 11.796], [1.079, 0.324, 4.978], [7.82, 9.065, 10.736], [11.147, 10.752, 1.114], [2.909, 10.044, 11.117], [4.434, 10.973, 4.152], [2.553, 4.059, 0.018], [10.148, 9.622, 4.452], [10.134, 6.273, 9.616], [11.215, 13.172, 4.135], [2.84, 12.057, 7.942], [2.133, 7.792, 0.265], [12.32, 7.607, 7.006], [6.581, 11.673, 3.418], [13.406, 5.58, 1.98], [8.64, 2.564, 0.748], [8.515, 8.03, 7.083], [8.19, 5.884, 12.632], [12.824, 11.928, 7.367], [11.409, 13.719, 7.989], [5.297, 9.314, 8.026], [6.471, 5.809, 9.172]], "Si": [[6.076, 11.955, 1.197], [10.993, 7.801, 3.35], [11.525, 11.072, 3.345], [13.163, 12.549, 5.164], [10.31, 6.652, 7.366], [3.276, 10.017, 8.869], [8.291, 3.602, 12.51], [5.747, 7.755, 2.599], [4.186, 9.525, 2.414], [8.171, 7.358, 9.237], [6.314, 5.415, 11.425], [3.643, 6.069, 0.155], [4.528, 13.188, 9.013], [6.768, 10.512, 9.289]], "Te": [[9.023, 6.265, 2.951], [10.959, 3.72, 1.164], [0.861, 6.542, 11.43], [12.655, 2.119, 13.402], [1.615, 4.053, 2.432], [2.239, 8.541, 5.702], [13.488, 4.743, 9.567], [3.773, 6.256, 5.442], [4.791, 2.664, 7.529], [6.48, 2.45, 3.829], [13.259, 2.201, 6.118], [12.827, 6.569, 4.582], [0.4, 10.619, 10.92], [9.707, 12.67, 9.612], [9.514, 12.818, 0.77], [2.683, 0.123, 12.198]]}}, "structure_relaxed_by_dft": {"cubic_cell_side_angstrom": 13.752, "positions_angstrom": {"Se": [[0.319, 12.878, 11.928], [7.725, 8.129, 2.088], [10.929, 3.126, 7.744], [6.399, 3.305, 11.492], [4.631, 0.81, 2.508], [5.2, 3.801, 6.331], [4.306, 10.461, 0.524], [5.714, 0.138, 0.532], [0.374, 11.127, 3.243], [5.828, 12.186, 10.845], [2.001, 8.671, 8.194], [9.531, 4.657, 6.615], [12.824, 9.115, 11.268], [10.292, 3.774, 11.595], [4.302, 6.578, 11.587], [5.753, 7.048, 4.959], [6.531, 1.028, 3.923], [2.105, 8.304, 2.467], [1.546, 3.912, 8.662], [3.46, 1.262, 10.734], [5.944, 0.584, 7.933], [8.456, 11.984, 7.999], [12.191, 7.883, 1.12], [4.884, 5.566, 1.658], [0.843, 4.052, 6.435], [7.788, 10.896, 13.706], [10.608, 1.491, 11.983], [1.201, 0.773, 4.57], [7.983, 9.369, 10.648], [11.529, 11.157, 0.692], [2.96, 10.017, 11.037], [4.35, 10.762, 4.23], [2.261, 4.159, 13.486], [10.623, 9.728, 4.121], [10.277, 6.73, 9.723], [11.387, 13.27, 3.906], [2.851, 12.385, 8.223], [2.123, 7.91, 0.145], [12.381, 7.333, 6.786], [6.506, 11.423, 3.43], [12.618, 5.467, 1.193], [8.039, 2.759, 0.819], [8.652, 8.151, 6.968], [7.954, 6.23, 12.696], [13.377, 11.462, 6.513], [12.316, 12.619, 8.333], [5.512, 9.789, 7.901], [6.554, 6.147, 9.064]], "Si": [[6.092, 11.702, 1.185], [11.209, 7.742, 3.186], [11.865, 11.257, 2.952], [13.565, 12.85, 4.658], [10.326, 6.623, 7.435], [3.494, 10.257, 8.807], [8.266, 3.96, 12.639], [5.637, 7.497, 2.702], [4.159, 9.306, 2.484], [8.263, 7.641, 9.147], [6.31, 5.572, 11.264], [3.515, 6.072, 13.678], [4.532, 13.449, 9.441], [6.937, 10.906, 9.298]], "Te": [[9.116, 6.337, 3.326], [10.289, 3.326, 1.812], [0.247, 6.82, 11.572], [11.803, 1.329, 0.509], [1.102, 4.595, 1.967], [1.911, 8.61, 5.635], [13.269, 4.786, 9.929], [3.371, 6.268, 5.495], [4.017, 1.634, 6.53], [6.821, 3.461, 4.252], [12.788, 2.248, 6.15], [12.612, 6.131, 4.549], [0.649, 10.889, 10.216], [10.568, 11.012, 9.21], [9.584, 12.772, 0.424], [2.652, 13.492, 12.613]]}}, "run_times": ["a learned potential's quench at 0.5 K/ps in LAMMPS, 4 melts to a run, 4 runs (400 atoms): 6,059 to 6,070 s each on 4 vCPUs (Intel Xeon).", "a learned potential's quench of 6 small cells in LAMMPS (78 atoms): 230 s on 4 vCPUs (AMD EPYC).", "r²SCAN-D3 relaxation, 6 runs (78 atoms): 178 to 539 s each on 16 vCPUs (AMD EPYC, Intel Xeon).", "r²SCAN-D3 single point, 6 runs (78 atoms): 9 to 22 s each on 16 vCPUs (AMD EPYC, Intel Xeon).", "HSE06 single point, 6 runs (78 atoms): 36 to 51 s each on 16 vCPUs (AMD EPYC, Intel Xeon)."]}